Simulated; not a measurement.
{"property": "how strain changes a point defect's energies", "host": "zinc-blende GaP", "formula": "GaP", "defect": "Y on a site of Ga", "symbol": "Y_Ga", "method": "Plane-wave PAW DFT, in a supercell of 256 sites with one k-point away from Γ, Gaussian smearing of 0.01 eV and no symmetry, at 0 K and without vibrations, dispersion or spin–orbit coupling. Each charge starts from its own lowest site, structure and spin, which a search of many sites, rebonded shapes and random moves had found in r²SCAN and HSE06, without strain. HSE06 relaxed the atoms to 0.005 eV/Å without strain, and to 0.01 at each strain of the series. DD-r²SCAN and r²SCAN each moved the atoms again, without strain. Each method has its own lattice and elastic constants, and its cutoff's middle is 390 eV in HSE06, 450 eV in DD-r²SCAN and 450 eV in r²SCAN. DD-r²SCAN is a dielectric-dependent global hybrid on r²SCAN, whose 10.7% of exact exchange is the inverse of r²SCAN's optical permittivity. G₀W₀ gives only the slope of the host's gap, on r²SCAN's orbitals and lattice and among 6×6×6 k-points. Each relaxed cell was searched for lower electronic states. A strained one starts from the unstrained structure and magnetic order, so another form may come lower under strain. Dipoles come from the stress less the perfect supercell's, averaged over the defect's own symmetry.", "known_error": "Against measurements, and as a share of their mean size, HSE06 missed the volumes of 12 dopants in Si, Ge, GaAs and diamond by 20% on average, the pressure shifts of 16 levels in Si, Ge, GaAs and InP by 19%, and the traceless dipoles of 6 defects in Si and diamond by 26%, with every clear sign right. Most of those levels' shifts are largely the band's own. No other host was checked, and so no oxide or nitride.", "definitions": "Strain and stress are positive in tension. The conventional cell's a lies along x and its b in the plane of x and y, and tensors are listed as xx, yy, zz, yz, xz and xy. The elastic dipole is minus the formation energy's slope in the strain, with the atoms' chemical potentials fixed. The relaxation volume is that energy's slope in the pressure, where 1 Å³ is 6.24 meV/GPa. It's the crystal's change of volume at a fixed number of sites. An atom's listed neighbours are only its nearest, and may leave out bonds that are over about a tenth longer. Under biaxial strain the crystal is a film on the named plane with a free face, and under uniaxial stress a bar along the named direction with free sides, both by linear elasticity.", "notes": [], "host_crystal": {"space_group": "F-43m", "a_b_c_Å": {"HSE06": [5.465, 5.465, 5.465], "DD-r²SCAN": [5.444, 5.444, 5.444], "r²SCAN": [5.452, 5.452, 5.452]}, "volume_per_atom_Å3": {"HSE06": 20.4, "DD-r²SCAN": 20.17, "r²SCAN": 20.26}, "bulk_modulus_GPa": {"HSE06": 88, "DD-r²SCAN": 91, "r²SCAN": 88}, "elastic_constants_in_HSE06_GPa": {"C11": 142, "C12": 61, "C44": 72}, "band_gap_eV": {"HSE06": 2.27, "DD-r²SCAN": 2.35, "r²SCAN": 1.85}, "gap_under_pressure_meV_per_GPa": {"HSE06": -20.1, "DD-r²SCAN": -17.8, "r²SCAN": -19.1, "G₀W₀": -13.3}}, "states": [{"charge": 0, "net_spin_μB": 0, "structure_in_HSE06": {"point_group_within_0.04_Å": "-43m", "in_words": "One Y has 4 P at 2.64 Å, and lies on a site of Ga, which in the perfect crystal has 4 neighbours at a mean 2.37 Å.", "nearest_atoms_Å": ["Y 0.00 0.00 0.00", "P -1.52 -1.52 -1.52", "P 1.52 1.52 -1.52", "P 1.52 -1.52 1.52", "P -1.52 1.52 1.52"]}, "Bader_charges_and_volumes_in_HSE06": "Y +1.86 e and 16.8 Å³; the perfect host's Ga +0.97 e and 14.6 Å³; the perfect host's P -0.97 e and 26.2 Å³", "elastic_dipole_eV": {"HSE06": [10.7, 10.7, 10.7, 0.0, 0.0, 0.0], "DD-r²SCAN": [11.2, 11.2, 11.2, 0.0, 0.0, 0.0], "r²SCAN": [10.9, 10.9, 10.9, 0.0, 0.0, 0.0]}, "relaxation_volume_Å3": {"HSE06": 19.5, "DD-r²SCAN": 19.8, "r²SCAN": 19.8}, "slopes_of_the_formation_energy": {"meV_per_%_of_biaxial_strain": {"(0 0 1)": {"HSE06": -122, "DD-r²SCAN": -128, "r²SCAN": -125}}, "meV_per_%_of_strain_under_uniaxial_stress": {"[1 1 0]": {"HSE06": -60, "DD-r²SCAN": -63, "r²SCAN": -61}}}}], "agreement_of_the_methods": "Each of the defect's volumes and slopes has 3 methods. Of the 3 that aren't close to zero, they agree on every sign, and their range is a median 5% of the largest size.", "series_in_HSE06": {"hydrostatic_pressure": {"volume_change_%": [-1.5, 0.0, 1.5], "pressure_GPa": [1.36, 0.0, -1.27], "band_gap_eV": [2.246, 2.271, 2.295], "charge_0": {"change_in_formation_energy_meV": [162, 0, -158], "mean_distance_from_Y_to_its_4_nearest_P_Å": [2.627, 2.637, 2.648]}}, "biaxial_strain_on_(0 0 1)": {"strain_%": [-2.0, -1.0, 0.0, 1.0, 2.0], "stress_GPa": [-3.21, -1.55, 0.0, 1.46, 2.82], "volume_change_per_unit_strain": 1.14, "band_gap_eV": [2.046, 2.16, 2.271, 2.114, 1.959], "charge_0": {"change_in_formation_energy_meV": [227, 118, 0, -126, -257], "mean_distance_from_Y_to_its_4_nearest_P_Å": [2.622, 2.629, 2.637, 2.645, 2.654]}}, "uniaxial_stress_along_[1 1 0]": {"strain_%": [-1.0, 0.0, 1.0], "stress_GPa": [-1.5, 0.0, 1.44], "volume_change_per_unit_strain": 0.56, "band_gap_eV": [2.175, 2.271, 2.183], "charge_0": {"change_in_formation_energy_meV": [56, 0, -63], "mean_distance_from_Y_to_its_4_nearest_P_Å": [2.634, 2.637, 2.641]}}}, "run_times": ["HSE06 relaxation and search for lower states of the perfect supercell, in the DFT code (256 atoms): 56 s on one H200.", "HSE06 relaxation and search for lower states, in the DFT code (256 atoms): 60 s on one H100.", "HSE06 relaxations and searches for lower states under strain of the perfect supercell, in the DFT code, 2 runs (256 atoms): 99 to 100 s each on one H200.", "HSE06 relaxations and searches for lower states under strain of the perfect supercell, in the DFT code (256 atoms): 179 s on one H100.", "HSE06 relaxations and searches for lower states under strain, in the DFT code (256 atoms): 435 s on one H100.", "DD-r²SCAN relaxation and search for lower states of the perfect supercell, in the DFT code (256 atoms): 72 s on one H100.", "DD-r²SCAN relaxation and search for lower states, in the DFT code (256 atoms): 93 s on one H100.", "r²SCAN relaxation and search for lower states of the perfect supercell, in the DFT code (256 atoms): 176 s on 32 vCPUs (AMD EPYC).", "r²SCAN relaxation and search for lower states, in the DFT code (256 atoms): 624 s on 32 vCPUs (Intel Xeon)."]}